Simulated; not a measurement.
{"formula": "TlScP2S6", "space_group": "Fdd2", "property": "orbital make-up of the electronic states", "method": {"name": "r²SCAN+rVV10, with Löwdin's projections of the states", "program": "our DFT code", "known_error": "In our tests on 61 crystals, our DFT code and VASP agreed within 0.05 eV on a centre and 1 point on a share nine times in ten, but another choice of orbitals often changes a share by 10 to 60% of itself, and typically moves a centre by 0.1 eV, or by 0.3 for an early metal's d and 0.7 for a metal's p."}, "notes": ["Our DFT code projects the states on free atoms' orbitals, made orthogonal by Löwdin's method, and our own script averages over energy, so counts and shares are approximate.", "A shell's centre is the mean energy of the middle 80% of its filled states, over all its element's atoms, and its marks are the means around their 10% and 90% points. Its count includes its share of the bonds, so a formally empty shell has one too.", "Energies are from the valence-band top, and states are counted down to −17 eV. A shell may have gaps between its marks, so its centre is a mean and needn't be a level. Weight in a distant band can pull a mark far out, and the centre too.", "The shares of the highest filled and the lowest empty state are means over any states that are degenerate with them. Those within 0.3 eV can differ, since a flatter band nearby can outweigh that state.", "The rest of the states lies in shells that aren't named, such as most elements' outer s, or in no orbital, as between the atoms. Most metals' empty p shells aren't projected on, so their neighbours' counts and shares take in part of that weight.", "The d shell of Sc is wide enough to take in part of the neighbours' states, so its weight in the filled states can be too high.", "These states are calculated without spin–orbit coupling, which would split Tl 6p.", "The remaining notes are on the crystal's structure and ground state.", "The gap in r²SCAN+rVV10 is typically 20 to 30% too narrow, by our tests."], "values": {"filled_shells": {"Tl 6s": {"electrons_per_atom": 2.0, "centre_eV": -3.47, "lower_mark_eV": -5.6, "upper_mark_eV": -0.2}, "Tl 6p": {"electrons_per_atom": 0.9, "centre_eV": null, "lower_mark_eV": null, "upper_mark_eV": -1.2}, "Sc 3d": {"electrons_per_atom": 1.6, "centre_eV": null, "lower_mark_eV": null, "upper_mark_eV": -0.7}, "P 3p": {"electrons_per_atom": 2.9, "centre_eV": null, "lower_mark_eV": null, "upper_mark_eV": -3.1}, "S 3p": {"electrons_per_atom": 4.5, "centre_eV": -2.36, "lower_mark_eV": -5.7, "upper_mark_eV": -0.6}}, "shares_within_0.3_eV_of_the_valence_band_top_percent": {"S 3p": 67, "Tl 6s": 20, "Sc 3d": 6, "P 3p": 2, "Tl 6p": 1, "the rest": 4}, "shares_within_0.3_eV_of_the_conduction_band_bottom_percent": {"Sc 3d": 62, "S 3p": 16, "P 3p": 6, "Tl 6p": 2, "the rest": 14}, "shares_of_the_highest_filled_state_percent": {"S 3p": 68, "Tl 6s": 19, "Sc 3d": 7, "P 3p": 2, "the rest": 4}, "shares_of_the_lowest_empty_state_percent": {"Sc 3d": 63, "S 3p": 13, "P 3p": 7, "the rest": 17}}, "structure": {"cell": {"a": 9.099, "b": 10.906, "c": 22.124}, "sites": [["Tl", "8a", 0, 0, 0], ["Sc", "8a", 0, 0, 0.3419], ["P", "16b", 0.1003, 0.4379, 0.6792], ["S", "16b", 0.0147, 0.2365, 0.3605], ["S", "16b", 0.032, 0.2634, 0.6659], ["S", "16b", 0.0523, 0.2145, 0.511]], "relaxed_in": "r²SCAN+rVV10", "starting_structure": "a guess, made by putting other elements into another crystal's structure, and relaxing or resizing it with learned potentials"}, "ground_state": {"method": "r²SCAN+rVV10", "program": "our DFT code", "energy_above_hull_meV_per_atom": 2, "magnetic_order": "none"}, "notes_on_the_results": {"notes": ["Part of Tl 6p lies far down, among the s bands, which pull its lower mark down to −13.7 eV, and can pull its centre too, which comes out at −4.00 eV, so neither is given as a value.", "Part of Sc 3d lies far down, among the s bands, which pull its lower mark down to −9.3 eV, and can pull its centre too, which comes out at −2.57 eV, so neither is given as a value.", "Part of P 3p lies far down, among the s bands, which pull its lower mark down to −12.9 eV, and can pull its centre too, which comes out at −7.15 eV, so neither is given as a value."]}, "run_times": {"this_property": ["Our DFT code, r²SCAN+rVV10 single point with density of states (20 atoms, 4×4×4 k-mesh, 9×9×9 k-mesh for the density of states): 2.2 min on 16 vCPUs (Intel Xeon)."]}}